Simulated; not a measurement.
{"formula": "LiCaRhF6", "space_group": "P-31c", "property": "effective masses", "method": {"name": "r²SCAN without spin–orbit coupling or phonons, as the bare bands' conductivity masses, averaged over each edge's carriers at 300 K", "program": "The DFT code and BoltzTraP2 26.3.1"}, "notes": ["A carrier's mass is the harmonic mean over directions.", "The distance to the next band is the least at one k-point, among the states within 0.1 eV of the edge.", "Values are capped at 50 mₑ. A heavier mass is only rough, and the interpolation's noise can make it far too light.", "Coordinates of k are in the reciprocal axes of the conventional cell.", "The remaining notes are on the crystal's structure and ground state.", "In our tests on compounds of Rh, Ir, Pd, Pt or Au with oxygen or a halogen, the gap in r²SCAN was typically 30 to 50% narrower than HSE06's, which may itself be too wide."], "caution": "Some of these results are doubtful; see the notes after them.", "structure": {"cell": {"a": 5.14, "c": 9.891}, "sites": [["Li", "2c", "1/3", "2/3", 0.25], ["Ca", "2b", 0, 0, 0], ["Rh", "2d", "2/3", "1/3", 0.25], ["F", "12i", 0.0054, 0.3539, 0.6387]], "relaxed_in": "r²SCAN", "starting_structure": "a guess, made by putting other elements into another crystal's structure, and relaxing or resizing it with learned potentials"}, "values": {"electron_mass_mₑ": 18, "electron_masses_by_direction_mₑ": {"in the ab plane": 16, "along c": 22}, "electron_density_of_states_mass_mₑ": 27, "effective_density_of_conduction_states_at_300_K_per_cm3": 3.6e+21, "conduction_bottom_at": "near k = (0.25, 0.21, 0.33)", "distance_to_the_next_conduction_band_eV": 0.0, "hole_mass_mₑ": 47, "hole_masses_by_direction_mₑ": {"in the ab plane": "over 50", "along c": 34}, "hole_density_of_states_mass_mₑ": "over 50", "valence_top_at": "near k = (0.5, 0, 0.3)", "distance_to_the_next_valence_band_eV": 0.0}, "ground_state": {"method": "r²SCAN", "program": "dft", "energy_above_hull_meV_per_atom": 0, "magnetic_order": "none"}, "notes_on_the_results": {"notes": ["Holes, whose edge lies at a point near k = (0.5, 0, 0.3): 59 mₑ in the ab plane and 33.5 along c, with a harmonic mean of 47.0. Their density-of-states mass, with all bands and valleys, is 52 mₑ. At the edge's own wavevector, the next band lies 0.02 eV lower. Among the states within 0.1 eV of the edge, that vertical distance falls to zero.", "HSE06 puts the conduction bottom at M, so the electrons' masses may differ from these.", "HSE06 puts the valence top at M, so the holes' masses may differ from these.", "With spin–orbit coupling the valence top is at Γ, so the holes' masses may differ from these.", "The interpolation failed our checks on a uniform k-mesh of 320 points, so these masses are from one of 726, with any finer points near the band edges."], "on_the_method": {"known_error": "We have no test on bands as narrow as its electrons' and holes', whose masses depend strongly on the functional, and whose real carriers often hop as small polarons."}}, "run_times": {"this_property": ["r²SCAN single point with band energies, 3 runs (18 atoms, 48 k-points): from 8 s (bands at 2 k-points) to 22 s (bands at 40 k-points) on 4 vCPUs (Intel Xeon), summing to 38 s.", "r²SCAN single point with band energies, 8 runs (18 atoms, 48 k-points): from 7 s (bands at 84 k-points) to 43 s (bands at 320 k-points) on 16 vCPUs, summing to 2.8 min.", "BoltzTraP2, band interpolation and Boltzmann transport, 2 runs (18 atoms, 10 bands): 6 s (82 irreducible k-points) and 12 s (934 irreducible k-points) on 4 vCPUs (Intel Xeon).", "Together these used 49 vCPU-minutes."]}}